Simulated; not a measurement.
{"film": "amorphous In–Ga oxide (In:Ga = 3:1)", "defect": "two H in an oxygen vacancy", "series": "Pairs of H in oxygen vacancies in amorphous In–Ga oxide (In:Ga = 3:1), from site to site", "method": "Plane-wave PAW DFT in our DFT code, at the one k-point (¼, ¼, ¼) and at the film's own fixed lattice. r²SCAN found the structures, with the middle of a smooth cutoff at 330 eV in the searches and then at 540 eV. HSE06, DD-PBE0 and HISS are single points at those structures, at 510 eV. DD-PBE0 has 1/ε∞ = 0.255 of exact exchange, by the film's calculated ε∞, and HISS is a double range-separated hybrid. An even number of electrons was relaxed without spin, and then tested for a lower magnetic state in r²SCAN, but in the hybrids only at saddles with a narrow gap. \"HSE06, relaxed\" is no single point, but has each structure converged again in HSE06. At each charge DFT relaxed starting structures about the site, and for a full shell that stayed there a learned potential proposed more. The lowest form at the site was taken, which needn't be the lowest in the cell. Where hops were searched, it then settled, step by step, into any lower minimum that it reaches with its electrons kept, either over less than 0.2 eV or, if that minimum is no hop away, by a way no higher than its lowest hop. Values are for the settled form unless they say otherwise. At charge 0 only forms with both H on metals were searched, and others may lie lower. At +2, which was searched less widely, the pair is H₂, or one H on metal with a hydroxyl near it. A hop moves an O or H by over 1.5 Å to another site, or changes what an H is bonded to. It keeps any trapped electrons at every minimum and saddle on its way, and in r²SCAN has a barrier back of at least 0.15 eV. Its barrier is r²SCAN's highest saddle over the start, with no zero-point energy or correction for images. Where it has several, those within 0.1 eV of that one were tested too, and some lower ones, as where its prefactor is large. Its rate adds the waiting time over any of them that lengthens the wait by a quarter or more in some method. An untested one may still be the slowest. A rate is along that one way, and counts no time in any minimum but the start. A hop's end may fall further. A single hop may be undone, so these aren't the activation energies of diffusion. Climbing-image nudged elastic bands (NEBs) ran towards the likeliest neighbouring minima. A saddle was sought at each hump, and any that converged was relaxed down both sides, until saddles, or NEBs with no hump, joined the two ends, or a few rounds had run. The lowest hops found are given, with each sort of end in turn. Rates are from harmonic transition-state theory with quantum modes and no thermal expansion, times Skodje and Truhlar's tunnelling factor for a parabolic barrier. A prefactor is one saddle's rate divided by exp(−barrier/kT), so it includes the zero-point energy, which the barrier leaves out. Every method's rate has r²SCAN's prefactor, in which any other mode within 15 cm⁻¹ of zero counts as 15. The modes are the whole cell's, at the lower cutoff. Structures and charges are r²SCAN's. In, Ga and Zn count as bonded to O within 2.65, 2.35 and 2.5 Å, and to H within 2.45, 2.2 and 2.25. A bond to O is broken or made if it passes that by 0.15 Å on both sides. Coordinates are in Å from the O, the vacant site, the H or the middle of two H.", "film's_making": "The film is modelled by 8 cubic, periodic and stoichiometric cells of 180 atoms, with no surface and no hydrogen of their own. A learned potential cooled each from a melt, at 10 K/ps from 1,900 to 700 K, at no pressure. r²SCAN relaxed the cells to zero pressure, though a cube keeps a shear stress of about 1 GPa, and aged them: it put a vacancy (neutral, and +2) or a proton at each O, or a hydride beside each metal atom, relaxed, undid that and relaxed again, and kept any form that was over 0.04 eV lower with no O–O or metal–metal bond. A wider search can still find lower ones. A sputtered or ALD film isn't made so, and its structure may differ.", "known_errors": "At 34 sites r²SCAN's search was repeated with twice the effort and another seed. Of their 50 lowest barriers, 37 stayed within 0.05 eV. The rest moved by a median of 24%, and three several-fold, mostly as the defect began in another form. At the full cutoff and with opposite finite differences, 12 hops' r²SCAN prefactors moved by 0.08 of a decade (root mean square; 20%), but the harmonic approximation itself wasn't tested. Converged again in cells eight times as large, in r²SCAN at the lower cutoff, 61 barriers moved by 0.10 eV (root mean square; 12% of their mean), and most where the defect rearranges the film widely. Nine more had saddles whose filled level lay over r²SCAN's conduction edge or within 0.3 eV of it, and at least four of those ionised. Even with their electrons kept at the defect, the nine fell by 25% on average (17% in HSE06 at those structures), and two by over 75%. At the same structures, 31 r²SCAN barriers differed in VASP by 0.05 eV (root mean square; 6%). Against the RPA at the same structures, 36 barriers of defects with H were on average 12% lower in r²SCAN, and 7 to 8% in HSE06 and DD-PBE0, while HISS's scattered by 12%. For 24 of bare vacancies, the root mean square difference was 5% in HSE06 and DD-PBE0, 10% in r²SCAN and 14% in HISS.", "lab_check": "We found no measured barrier or rate that is known to be this defect's, so these values are unchecked. Models of films' anneals and transistors' drift that were built on like calculations have missed their tests against measurements.", "cell": {"atoms": "In54 Ga18 O108", "side_Å": 13.36, "film's_density_g/cm³": 6.51}, "site": "cell 2, site 76 (InGa2), an O that was chosen at random, apart from its cell's others", "charges": [{"charge": "0", "start": {"vacant_O_site_in_the_perfect_film": {"its_metals_(and_how_many_O_each_has)": "Ga at 1.81 Å (4 O), Ga at 1.99 Å (5 O), In at 2.10 Å (6 O)", "Bader_charge_e": -1.3, "electron's_potential_energy_over_the_mean_at_O_eV": -0.08}, "hydrogen_is": "two H on metals", "hydrogen": [{"nearest_O_Å": 2.704, "its_metals": "Ga at 1.61 Å (3 O), In at 1.98 Å (5 O)", "other_H_Å": 2.664, "Bader_charge_e": -0.43}, {"nearest_O_Å": 2.419, "its_metals": "Ga at 1.53 Å (3 O)", "other_H_Å": 2.664, "Bader_charge_e": -0.36}]}, "search": "31 relaxations at neighbouring places, 16 NEBs and 21 saddles", "ionising": "It can give electrons to the conduction band, as it becomes one H on metal and a hydroxyl. In r²SCAN the lowest such way found has its top 1.10 eV over the start. That is only an upper bound, and has no rate, since the band lies well over its true edge at this k-point.", "hops": [{"hop": "H moves among the metals", "saddles_on_the_way": 1, "H_moves_Å": [1.69, 2.68], "film's_change": {"furthest_move": "O by 1.36 Å", "move_over_0.5_Å": "4 O and 1 In", "bonds_broken": "6 In–O and 1 Ga–O", "bonds_made": "4 In–O and 1 Ga–O"}, "saddle": {"its_unstable_mode_moves_most": "H", "hydrogen": [{"nearest_O_Å": 2.384, "its_metals": "In at 1.74 Å (3 O), Ga at 1.84 Å (4 O)", "other_H_Å": 2.126, "Bader_charge_e": -0.38}, {"nearest_O_Å": 2.575, "its_metals": "Ga at 1.59 Å (3 O), Ga at 1.90 Å (4 O)", "other_H_Å": 2.126, "Bader_charge_e": -0.46}], "atoms_within_3.5_Å_of_the_moving_H_xyz": "H 0.00 0.00 0.00; Ga 0.26 -0.08 1.57; Ga -0.44 -0.89 -1.62; H -0.34 2.07 -0.32; O 0.61 -2.29 -1.00; O -2.11 0.27 -1.45; O -0.50 -1.77 1.82; O 0.29 0.54 -2.53; In 1.38 2.16 -0.64; O 1.98 0.23 2.00; Ga 0.52 -2.88 0.80; O -0.78 0.71 2.90; Ga -2.03 2.14 -1.01", "imaginary_wavenumber_cm⁻¹": 36}, "end": {"hydrogen_is": "two H on metals", "hydrogen": [{"nearest_O_Å": 2.371, "its_metals": "Ga at 1.60 Å (4 O), In at 1.90 Å (4 O)", "other_H_Å": 2.256, "Bader_charge_e": -0.42}, {"nearest_O_Å": 2.65, "its_metals": "Ga at 1.60 Å (3 O), In at 1.96 Å (4 O)", "other_H_Å": 2.256, "Bader_charge_e": -0.46}]}, "end_over_the_start_eV": {"r²SCAN": 0.56, "HSE06": 0.6, "DD-PBE0": 0.61, "HISS": 0.73, "HSE06, relaxed": 0.59}, "barrier_eV": {"r²SCAN": 0.72, "HSE06": 0.82, "DD-PBE0": 0.84, "HISS": 1.06, "HSE06, relaxed": 0.74}, "barrier's_range_across_methods": {"eV": 0.33, "percent_of_their_mean": 40}, "zero-point_change_eV": -0.08, "rates": {"100 °C": {"prefactor_THz": 190.0, "log10_of_the_rate_per_second": {"r²SCAN": 4.6, "HSE06": 3.2, "DD-PBE0": 3.0, "HISS": 0.0, "HSE06, relaxed": 4.3}, "range_in_decades": 4.5, "H's_rate_over_D's": 1.2}, "250 °C": {"prefactor_THz": 130.0, "log10_of_the_rate_per_second": {"r²SCAN": 7.2, "HSE06": 6.3, "DD-PBE0": 6.1, "HISS": 4.0, "HSE06, relaxed": 7.0}, "range_in_decades": 3.2, "H's_rate_over_D's": 1.1}, "400 °C": {"prefactor_THz": 110.0, "log10_of_the_rate_per_second": {"r²SCAN": 8.7, "HSE06": 7.9, "DD-PBE0": 7.8, "HISS": 6.2, "HSE06, relaxed": 8.5}, "range_in_decades": 2.5, "H's_rate_over_D's": 1.1}}}, {"hop": "from two H on metals to one H on metal and a hydroxyl", "saddles_on_the_way": 1, "H_moves_Å": [2.23, 0.03], "film's_change": {"furthest_move": "In by 0.87 Å", "move_over_0.5_Å": "1 In", "bonds_broken": "2 In–O", "bonds_made": "1 In–O"}, "saddle": {"its_unstable_mode_moves_most": "H", "hydrogen": [{"nearest_O_Å": 1.548, "its_metals": "Ga at 1.88 Å (3 O), In at 1.96 Å (4 O)", "other_H_Å": 3.69, "Bader_charge_e": -0.12}, {"nearest_O_Å": 2.306, "its_metals": "Ga at 1.53 Å (3 O)", "other_H_Å": 3.69, "Bader_charge_e": -0.35}], "atoms_within_3.5_Å_of_the_moving_H_xyz": "H 0.00 0.00 0.00; O 0.14 1.26 0.88; Ga 0.00 -1.78 0.62; In 0.55 -0.05 -1.88; O -1.13 -1.19 2.02; O 1.71 -1.79 1.17; O -2.84 0.37 -0.17; In -0.11 0.44 2.86; O 0.75 2.19 -1.88; O 2.87 0.97 -0.52; In -1.45 2.62 0.98; In 1.70 2.70 0.01; O -1.26 0.83 -2.82; Ga -2.72 0.08 -1.98; In 3.18 -0.18 1.16", "imaginary_wavenumber_cm⁻¹": 1113}, "end": {"hydrogen_is": "one H on metal and a hydroxyl", "hydrogen": [{"nearest_O_Å": 0.975, "next_O_Å": 2.68, "between_those_O_Å": 3.0, "nearest_O's_metals": "In at 2.14 Å (5 O), In at 2.24 Å (5 O), In at 2.36 Å (6 O)", "other_H_Å": 4.651, "Bader_charge_e": 0.53}, {"nearest_O_Å": 2.382, "its_metals": "Ga at 1.53 Å (3 O)", "other_H_Å": 4.651, "Bader_charge_e": -0.35}], "trapped_electrons": {"of_the_highest_filled_level": "Ga with 3 O has 13% (and gains 0.59 e), In with 4 O has 13% (and gains 0.62 e)", "closest_of_those_metals": "Ga–In at 2.76 Å, against 3.31 in the perfect film"}}, "end_over_the_start_eV": {"r²SCAN": -0.22, "HSE06": -0.32, "DD-PBE0": -0.31, "HISS": -0.19}, "barrier_eV": {"r²SCAN": 0.93, "HSE06": 0.99, "DD-PBE0": 1.0, "HISS": 1.24, "HSE06, relaxed": 0.99}, "barrier's_range_across_methods": {"eV": 0.31, "percent_of_their_mean": 30}, "zero-point_change_eV": -0.1, "rates": {"100 °C": {"prefactor_THz": 660.0, "log10_of_the_rate_per_second": {"r²SCAN": 2.3, "HSE06": 1.5, "DD-PBE0": 1.3, "HISS": -1.9, "HSE06, relaxed": 1.4}, "range_in_decades": 4.2, "H's_rate_over_D's": 3.3}, "250 °C": {"prefactor_THz": 240.0, "log10_of_the_rate_per_second": {"r²SCAN": 5.4, "HSE06": 4.8, "DD-PBE0": 4.7, "HISS": 2.5, "HSE06, relaxed": 4.8}, "range_in_decades": 3.0, "H's_rate_over_D's": 2.1}, "400 °C": {"prefactor_THz": 160.0, "log10_of_the_rate_per_second": {"r²SCAN": 7.2, "HSE06": 6.8, "DD-PBE0": 6.7, "HISS": 4.9, "HSE06, relaxed": 6.8}, "range_in_decades": 2.3, "H's_rate_over_D's": 1.8}}, "notes": ["At the end, relaxing in HSE06 led to another structure, with a move of 0.6 Å, so that has no value."]}, {"hop": "from two H on metals to H₂", "saddles_on_the_way": 1, "H_moves_Å": [2.61, 0.17], "film's_change": {"furthest_move": "In by 0.56 Å", "move_over_0.5_Å": "1 In", "bonds_broken": "1 In–O", "bonds_made": "1 In–O"}, "saddle": {"its_unstable_mode_moves_most": "H", "hydrogen": [{"nearest_O_Å": 2.517, "its_metals": "Ga at 1.77 Å (3 O)", "other_H_Å": 1.039, "Bader_charge_e": -0.1}, {"nearest_O_Å": 2.337, "its_metals": "Ga at 1.64 Å (3 O)", "other_H_Å": 1.039, "Bader_charge_e": -0.25}], "atoms_within_3.5_Å_of_the_moving_H_xyz": "H 0.00 0.00 0.00; H -0.63 -0.78 -0.27; Ga 0.69 0.02 1.63; Ga -0.06 -1.46 -1.65; In 1.40 2.03 -0.35; O -0.05 -1.73 1.83; O 0.51 0.07 -2.49; O -2.14 0.19 -1.77; Ga -1.93 1.84 -0.98; O 1.18 -2.58 -0.88; O -0.39 2.64 -1.57; O -0.45 0.63 3.01; O -2.19 2.11 0.82; Ga 0.93 -2.98 0.96; O 2.37 0.07 2.29", "imaginary_wavenumber_cm⁻¹": 701}, "end": {"hydrogen_is": "H₂", "hydrogen": [{"nearest_O_Å": 1.792, "its_metals": "Ga at 1.89 Å (3 O)", "other_H_Å": 0.787, "Bader_charge_e": 0.06}, {"nearest_O_Å": 2.101, "its_metals": "Ga at 1.91 Å (3 O)", "other_H_Å": 0.787, "Bader_charge_e": -0.03}], "trapped_electrons": {"of_the_highest_filled_level": "Ga with 3 O has 18% (and gains 0.63 e), In with 4 O has 16% (and gains 0.54 e)", "closest_of_those_metals": "Ga–In at 2.69 Å, against 3.31 in the perfect film"}}, "end_over_the_start_eV": {"r²SCAN": 0.25, "HSE06": 0.25, "DD-PBE0": 0.26, "HISS": 0.45, "HSE06, relaxed": 0.26}, "barrier_eV": {"r²SCAN": 1.06, "HSE06": 1.15, "DD-PBE0": 1.17, "HISS": 1.38, "HSE06, relaxed": 1.16}, "barrier's_range_across_methods": {"eV": 0.32, "percent_of_their_mean": 27}, "zero-point_change_eV": -0.08, "rates": {"100 °C": {"prefactor_THz": 100.0, "log10_of_the_rate_per_second": {"r²SCAN": -0.3, "HSE06": -1.5, "DD-PBE0": -1.8, "HISS": -4.6, "HSE06, relaxed": -1.7}, "range_in_decades": 4.4, "H's_rate_over_D's": 2.3}, "250 °C": {"prefactor_THz": 54.0, "log10_of_the_rate_per_second": {"r²SCAN": 3.5, "HSE06": 2.7, "DD-PBE0": 2.4, "HISS": 0.4, "HSE06, relaxed": 2.6}, "range_in_decades": 3.1, "H's_rate_over_D's": 1.8}, "400 °C": {"prefactor_THz": 40.0, "log10_of_the_rate_per_second": {"r²SCAN": 5.7, "HSE06": 5.0, "DD-PBE0": 4.8, "HISS": 3.3, "HSE06, relaxed": 4.9}, "range_in_decades": 2.4, "H's_rate_over_D's": 1.6}}}]}], "note_on_the_runs": "A run of rough relaxations has up to four, with the time of all and the steps of the longest.", "run_times": ["rough r²SCAN relaxations of a search, in our DFT code, 8 runs (181 atoms): 279 to 662 s each on 8 vCPUs (AMD EPYC).", "rough r²SCAN bands, with their saddles and descents, in our DFT code, 16 runs (181 atoms): 126 to 2,107 s each on 8 vCPUs (AMD EPYC, Intel Xeon).", "r²SCAN saddle search and single point, in our DFT code, 4 runs (181 atoms): 252 to 679 s each on 8 vCPUs (AMD EPYC, Intel Xeon).", "single points in HSE06, DD-PBE0, HISS, with the search for lower states, in our DFT code, 6 runs (181 atoms): 794 to 3,610 s each on 16 vCPUs (AMD EPYC, Intel Xeon).", "HSE06 saddle search and single point, in our DFT code, 3 runs (181 atoms): 808 to 7,047 s each on 16 vCPUs (AMD EPYC, Intel Xeon).", "r²SCAN relaxation and single point, in our DFT code, 3 runs (181 atoms): 237 to 316 s each on 8 vCPUs (AMD EPYC, Intel Xeon).", "HSE06 relaxation and single point, in our DFT code, 3 runs (181 atoms): 559 to 1,287 s each on 16 vCPUs (AMD EPYC, Intel Xeon).", "the whole cell's rough r²SCAN force constants, by finite differences, in our DFT code, 3 runs (181 atoms): 15,557 to 15,951 s each on 4 vCPUs (AMD EPYC).", "the whole cell's rough r²SCAN force constants, by finite differences, in our DFT code (181 atoms): 227 s on one H100."]}